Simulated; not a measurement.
{"series": "Pairs of N on a site of O with a defect on a site of Hf in zircon-type HfSiO4, at the charge -1", "what_changes": "the partner", "about": "These values are gathered from the members' own records, and the series may have further members that aren't given here. A pair of members is compared in the methods that have both. The methods disagree on it if two put it in opposite orders, each by more than any stated margin, and it's otherwise too close to tell if one is within that margin. Signs are counted likewise. A percentage is null where the mean size is within the margin. Agreement between methods doesn't show that they're right.", "quantities": [{"quantity": "the relaxation volume with the Fermi level tied to the valence band's edge, in Å³", "methods_and_checks": ["Plane-wave PAW DFT, from supercells' stresses, with each method on its own lattice. Against measurements, and as a share of their mean size, HSE06 missed the volumes of 12 dopants in Si, Ge, GaAs and diamond by 20% on average, the pressure shifts of 16 levels in Si, Ge, GaAs and InP by 19%, and the traceless dipoles of 6 defects in Si and diamond by 26%, with every clear sign right. Most of those levels' shifts are largely the band's own. No other host was checked, and so no oxide or nitride."], "members": [{"member": "La on a site of Hf", "note": "In the search this pair lay above its separated parts at every Fermi level, so it isn't bound, and would last only while they can't move.", "HSE06": 20.2, "DD-r²SCAN": 20.1, "r²SCAN": 20.1}, {"member": "Si on a site of Hf", "HSE06": -4.4, "DD-r²SCAN": -4.8, "r²SCAN": -4.6}, {"member": "Ti on a site of Hf", "HSE06": -2.4, "DD-r²SCAN": -2.6, "r²SCAN": -2.2}, {"member": "Y on a site of Hf", "note": "In the search this pair lay above its separated parts at every Fermi level, so it isn't bound, and would last only while they can't move.", "HSE06": 11.6, "DD-r²SCAN": 11.6, "r²SCAN": 11.7}], "agreement": {"margin": 0.7, "all methods": {"on_each_member's_sign": {"agree": 4, "disagree": 0}, "on_each_pair's_order": {"agree": 6, "disagree": 0}}, "DD-r²SCAN against HSE06": {"on_each_member's_sign": {"agree": 4, "disagree": 0}, "on_each_pair's_order": {"agree": 6, "disagree": 0}, "mean_difference": -0.175, "mean_absolute_difference_as_percent_of_the_mean_size": 1.8, "mean_absolute_difference_in_changes_between_members_as_percent_of_their_mean_size": 1.5}, "r²SCAN against HSE06": {"on_each_member's_sign": {"agree": 4, "disagree": 0}, "on_each_pair's_order": {"agree": 6, "disagree": 0}, "mean_difference": 0.0, "mean_absolute_difference_as_percent_of_the_mean_size": 1.6, "mean_absolute_difference_in_changes_between_members_as_percent_of_their_mean_size": 1.6}}}]}